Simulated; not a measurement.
{"series": "Adsorption of the compounds SiX4 on Mo(110), with half a layer of O in threefold hollows (2×1), beyond DFT", "what_changes": "the ligands", "about": "These values are gathered from the members' own records, and the series may have further members that aren't given here. A pair of members is compared in the methods that have both. The methods disagree on it if two put it in opposite orders, each by more than any stated margin, and it's otherwise too close to tell if one is within that margin. Signs are counted likewise. A percentage is null where the mean size is within the margin. Agreement between methods doesn't show that they're right.", "quantities": [{"quantity": "adsorption energy, in eV", "methods_and_checks": ["Plane-wave PAW DFT, with one adsorbate in a periodic slab's cell. A learned potential proposed the poses, r²SCAN+rVV10 relaxed the best, and the other functionals took its lowest structure, which they relaxed again on metals and left as it was elsewhere, so another form may be lower in them. Each value is for the lowest structure found in which the adsorbate stays whole, counted from the clean slab and the free adsorbate, and is negative for binding. A member that reacted in every start, or in effect in its lowest structure, is missing. Reactions weren't searched for and no barrier was calculated, so a member with no remark on a lower product may be only metastable too. Members can also differ in their cell, as each one's coverage shows, and unlike surfaces in their slab's thickness and in how fully they're ended. The methods beyond DFT are single points on r²SCAN+rVV10's structures. The RPA takes the whole slab and PBEsol's orbitals, and rSE adds renormalised single excitations. A CCSD(T)-corrected value is RPA+rSE's on the slab, or failing that r²SCAN+rVV10's, plus CCSD(T)'s difference from it on a capped cluster."], "members": [{"member": "SiH4", "note": "0.9 per nm²; H bonded to the surface's Mo at 1.98 Å; the search also met a lower product of a reaction, at -1.34 eV in r²SCAN+rVV10; in r²SCAN+rVV10 its class is unchecked against measurements; in RPA its class is unchecked against measurements", "RPA": -0.28, "r²SCAN+rVV10": -0.43, "rev-vdW-DF2": -0.38, "vdW-DF2": -0.25, "RPBE": -0.02}, {"member": "SiCl4", "note": "0.9 per nm²; no bond to the surface; the search also met a lower product of a reaction, at -2.07 eV in r²SCAN+rVV10; in r²SCAN+rVV10 its class is unchecked against measurements; in RPA its class is unchecked against measurements", "RPA": -0.41, "r²SCAN+rVV10": -0.55, "rev-vdW-DF2": -0.44, "vdW-DF2": -0.43}], "agreement": {"margin": 0.05, "all methods": {"on_each_member's_sign": {"agree": 1, "disagree": 0, "too_close_to_tell": 1}, "on_each_pair's_order": {"agree": 1, "disagree": 0}}, "r²SCAN+rVV10 against RPA": {"on_each_member's_sign": {"agree": 2, "disagree": 0}, "on_each_pair's_order": {"agree": 1, "disagree": 0}, "mean_difference": -0.145, "mean_absolute_difference_as_percent_of_the_mean_size": 42.0, "mean_absolute_difference_in_changes_between_members_as_percent_of_their_mean_size": 7.7}, "rev-vdW-DF2 against RPA": {"on_each_member's_sign": {"agree": 2, "disagree": 0}, "on_each_pair's_order": {"agree": 1, "disagree": 0}, "mean_difference": -0.065, "mean_absolute_difference_as_percent_of_the_mean_size": 18.8, "mean_absolute_difference_in_changes_between_members_as_percent_of_their_mean_size": 53.8}, "vdW-DF2 against RPA": {"on_each_member's_sign": {"agree": 2, "disagree": 0}, "on_each_pair's_order": {"agree": 1, "disagree": 0}, "mean_difference": 0.005, "mean_absolute_difference_as_percent_of_the_mean_size": 7.2, "mean_absolute_difference_in_changes_between_members_as_percent_of_their_mean_size": 38.5}}}]}